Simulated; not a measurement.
{"reaction": "CH3C(O)OH + Si(OCH3)(OSiH3)3 → CH3OH + Si(OSiH3)3(OC(O)(CH3))", "site": "Si(OCH3)(OSiH3)3 stands for a methoxy group. The surface is silica.", "what": "Exchange. It breaks H–O and Si–O, and makes H–O and Si–O.", "about": "In area-selective deposition, unwanted growth often starts at a few sites or flaws of the surface that should stay bare. This is one first reaction at such a site, of a precursor, a fragment of one, an inhibitor, a co-reactant or a by-product. The second reactant is a small molecule that stands for one site of a surface, and its other groups only cap the bonds that would go on into the solid. It's free in the gas, so it lacks the solid's stiffness, crowding and neighbouring sites, and a cap that bends round and binds can set a value or a trend. Each molecule is taken as a monomer, though some dimerise, as many of Al's do. The entropies and rates are those of two free molecules, so they don't give a chance of sticking to a surface. The reaction was listed by rule, so the same pair may react faster in another way, and its molecules may never have been made. A complex may be held by a cap, and needn't be the lowest. Formulas show which atoms were joined at the start, and no multiple bonds.", "method": {"program": "PySCF 2.15.1, in Gaussian basis sets with density fitting. Elements beyond Kr have scalar-relativistic core potentials, and lighter ones no relativity.", "search": "The learned potential OrbMol-v2 searched each molecule's shapes, conformers and spins. It sought the path from random guesses with the bonds half made, and by drawing the free molecules together, and followed each saddle down on both sides. Isomers of one complex are taken to interconvert freely.", "structures": "The lowest few forms of each molecule and the lowest path's saddles were relaxed in ωB97X-D3(BJ), in def2-TZVP with def2-SVP on C and H. So were that path's intermediates, and the reactants' complex and the deepest one where the potential binds them by over 34 kJ/mol, in one whole spin. That functional also gave the harmonic vibrations (by finite differences), the dipoles, the Mayer bond orders and the Hirshfeld charges, whose free atoms are spherical, spin-restricted Hartree–Fock ones.", "energies": "Single points on those structures in def2-TZVPD, with no counterpoise correction. ωB97M-V is the main method, and each molecule has the spin that is lowest in it. Open shells are unrestricted, and so is a singlet saddle, pair's complex or molecule with a partly filled d shell, where ωB97X-D3(BJ) finds that lower. Those states were tested for stability only in that functional, from which the others start. The d⁰ molecules of Cr, Ru and Os were tested too, unless a doubt says otherwise, but are taken as open shells only where all four functionals prefer that by 8 kJ/mol or more, since exact exchange favours it. Other singlet molecules are restricted and untested. r²SCAN has no exact exchange, and usually puts barriers too low. Spin–orbit coupling is left out, but for the levels of free O, OH and halogen atoms, which are from separate first-order PBE0 runs in our DFT code.", "thermal_terms": "Ideal gases at 1 bar, of rigid rotors with unscaled harmonic vibrations, each in one conformer. The entropy of modes under about 100 cm⁻¹ is damped by Grimme's formula. All the methods share these terms.", "rates": "Transition-state theory from the free reactants over each saddle, with Eckart's tunnelling. That is in series with their meeting, as hard spheres 5 Å across, and with the products' parting, by detailed balance with such a meeting (or for a single product, with its falling apart at kT/h). They're forward rates, in the limit of high pressure, with any complex in a steady state. An error of 10 kJ/mol changes one eightfold at 300 °C. The shared entropies' error can be tenfold too, and isn't in the spread."}, "known_errors": ["Against measurements on small molecules, ωB97M-V missed three of our five marks. Its reaction enthalpies are off by 7 kJ/mol on average (8%) in 27 cases with no transition metal, which passed, and by 20 (24%) in 14 with one, which missed. Its 16 rates of abstraction are off threefold on average, which passed. Its 12 other rates are off twentyfold, and their changes between like cases by 106%, which missed. The worst are its only two of transition metals: Ti(NMe2)4 with NH3 is ten million times too slow, for no known reason, and Fe(CO)4 with H2, which changes spin, 20,000 times too fast. Its 20 activation energies are off by 7 kJ/mol (42%), which missed. In that order CCSD(T), which lacks that Ti case, is off by 6%, 16%, elevenfold, eightfold and 21%. Four more cases have no calculated rate. Nearly all the rates are of silanes and germanes, and none is of Mo, W, Ru, Rh or Ir, nor of an exchange between centres, a silylation, an addition to an oxo or a transfer of O.", "In 47 random cases with a rate, most of them small, a separate search from other random starts gave one over ten times higher in 1 (2%), by 300,000 times, and over ten times lower in 2.", "DFT refines only the potential's lowest saddle for a stage, unless that fails. ", "No site's model was checked against a measurement on a surface. So a small difference between two sites may be chance."], "molecules": {"CH3C(O)OH": {"spin": "singlet", "reacting_bonds": ["H–O 0.97 Å, order 0.95"], "dipole_D": 1.77, "symmetry_number": 1}, "Si(OCH3)(OSiH3)3": {"spin": "singlet", "reacting_bonds": ["Si–O 1.62 Å, order 1.24"], "charges_e": ["Si +0.60"], "dipole_D": 1.13, "symmetry_number": 1}, "CH3OH": {"spin": "singlet", "reacting_bonds": ["H–O 0.96 Å, order 0.98"], "dipole_D": 1.78, "symmetry_number": 1}, "Si(OSiH3)3(OC(O)(CH3))": {"spin": "singlet", "reacting_bonds": ["Si–O 1.68 Å, order 1.03; summed over that group's 2 donor atoms, 1.11"], "charges_e": ["Si +0.62"], "dipole_D": 1.88, "symmetry_number": 1}}, "reaction_enthalpy_at_298_K_kJ_mol": {"ωB97M-V": 2.2, "PW6B95-D3(BJ)": 0.4, "PBE0-D3(BJ)": 5.3, "r²SCAN-D4": 4.7, "range": "4.9 kJ/mol, of values near zero", "signs": "too near zero to tell"}, "of_which_zero_point_kJ_mol": 0.0, "reaction_entropy_at_298_K_J_mol_K": -33.0, "ωB97M-V_reaction_free_energy_at_1_bar_kJ_mol": {"100 °C": 13.7, "200 °C": 15.8, "300 °C": 17.6, "400 °C": 19.3}, "paths": [{"whole_spin": "singlet", "tries": 224, "path": "The lowest found. A lower one may exist.", "stages": [{"saddle_between": "the reactants' complex and the products' complex, by descents on the potential, whose saddle is like this one", "imaginary_mode_cm-1": "54i", "enthalpy_over_the_free_reactants_at_298_K_kJ_mol": {"ωB97M-V": 17.6, "PW6B95-D3(BJ)": 18.7, "PBE0-D3(BJ)": 16.9, "r²SCAN-D4": 13.5, "range": "5.2 kJ/mol, 31% of their mean size", "signs": "agree"}, "of_which_zero_point_kJ_mol": 8.2, "entropy_at_298_K_J_mol_K": -241.1, "parting": ["H–O 1.46 Å, order 0.28", "Si–O 1.86 Å, order 0.73"], "forming": ["H–O 1.03 Å, order 0.75", "Si–O 1.80 Å, order 0.80"], "charge_on_the_first_reactants_atoms_e": 0.05, "structure_Å": "C 0.00 0.00 0.00; H -1.05 0.16 -0.28; H 0.32 -0.95 -0.46; H 0.11 -0.05 1.09; C 0.84 1.11 -0.57; O 0.68 1.30 -1.85; O 1.60 1.78 0.13; H 2.04 2.76 -0.86; C 3.25 4.13 -1.83; H 4.15 3.60 -2.16; H 3.01 4.93 -2.54; H 3.39 4.54 -0.83; O 2.13 3.23 -1.78; Si 1.76 1.99 -3.12; O 0.70 1.33 -4.23; Si -0.40 0.11 -4.14; H 0.16 -1.08 -3.45; H -0.75 -0.26 -5.53; H -1.64 0.54 -3.43; O 3.05 1.00 -2.91; Si 4.37 0.75 -3.85; H 4.00 0.63 -5.28; H 5.33 1.87 -3.70; H 5.02 -0.50 -3.40; O 2.23 3.19 -4.17; Si 1.76 3.42 -5.73; H 2.52 4.60 -6.21; H 2.11 2.26 -6.59; H 0.31 3.72 -5.84"}], "lowest_complexes_found": [{"what": "the reactants' complex", "enthalpy_over_the_free_reactants_at_298_K_kJ_mol": {"ωB97M-V": -46.4, "PW6B95-D3(BJ)": -44.6, "PBE0-D3(BJ)": -44.0, "r²SCAN-D4": -45.8, "range": "2.4 kJ/mol, 5% of their mean size", "signs": "agree"}, "entropy_at_298_K_J_mol_K": -194.0, "parting": ["H–O 0.99 Å, order 0.92", "Si–O 1.65 Å, order 1.09"], "forming": ["H–O 1.71 Å, order 0.08", "Si–O 3.19 Å, order 0.04"], "charge_on_the_first_reactants_atoms_e": 0.03}]}], "rates": {"°C": [100, 200, 300, 400], "log10_rate_constant_cm3_per_molecule_and_s": {"ωB97M-V": [-21.3, -20.5, -19.9, -19.5], "PW6B95-D3(BJ)": [-21.5, -20.6, -20.0, -19.5], "PBE0-D3(BJ)": [-21.3, -20.4, -19.9, -19.4], "r²SCAN-D4": [-20.8, -20.1, -19.5, -19.1], "range": [0.7, 0.5, 0.5, 0.4]}, "ωB97M-V_log10_chance_per_collision": [-11.9, -11.1, -10.5, -10.1], "ωB97M-V_limited_at_300_°C_by": "a saddle", "ωB97M-V_tunnelling_factor_at_the_highest_saddle": [1.0, 1.0, 1.0, 1.0]}, "run_times": ["search over shapes, conformers and spins, with the learned potential OrbMol-v2, 4 runs (6 to 23 atoms): 12 to 189 s each on 4 vCPUs (AMD EPYC).", "ωB97X-D3(BJ) relaxations and vibrations, and single points in four functionals, in PySCF, 2 runs (6 to 8 atoms): 31 to 142 s each on 4 vCPUs (AMD EPYC).", "ωB97X-D3(BJ) relaxations and vibrations, and single points in four functionals, in PySCF, 2 runs (21 to 23 atoms): 1,387 to 3,399 s each on 16 vCPUs (AMD EPYC).", "search for a reaction's path, with the learned potential OrbMol-v2, 2 runs (29 atoms): 1,306 to 1,769 s each on 16 vCPUs (AMD EPYC, Intel Xeon).", "ωB97X-D3(BJ) saddle search and vibrations, and single points in four functionals, in PySCF (29 atoms): 2,458 s on 32 vCPUs (AMD EPYC).", "ωB97X-D3(BJ) relaxation of a complex, its vibrations, and single points in four functionals, in PySCF (29 atoms): 3,438 s on 32 vCPUs (AMD EPYC)."]}